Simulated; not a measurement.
{"formula": "Mg3VN3", "space_group": "Cmcm", "property": "band gap", "method": {"name": "HSE06, without phonons or spin–orbit coupling, but for the values that name the coupling", "program": "dft", "known_error": "In our tests on 150 semiconductors to which it gave 1 to 4 eV, HSE06 missed the measured gap by 0.3 eV on average, and was up to about 1 eV too narrow in ionic ones."}, "notes": ["Coordinates of k are in the reciprocal axes of the conventional cell."], "structure": {"cell": {"a": 7.757, "b": 9.707, "c": 4.42}, "sites": [["Mg", "4c", 0, 0.1061, 0.25], ["Mg", "8g", 0.221, 0.3917, 0.25], ["V", "4c", 0, 0.6941, 0.25], ["N", "4c", 0, 0.8801, 0.25], ["N", "8g", 0.2072, 0.6144, 0.25]], "relaxed_in": "r²SCAN", "starting_structure": "a guess, made by putting other elements into another crystal's structure, and relaxing or resizing it with learned potentials"}, "values": {"band_gap_eV": 1.39, "gap_type": "direct", "valence_top_at": "zone-boundary point k = (0, 0, 0.5)", "conduction_bottom_at": "zone-boundary point k = (0, 0, 0.5)", "least_direct_gap_eV": 1.39, "band_gap_with_spin_orbit_eV": 1.38}, "ground_state": {"method": "r²SCAN", "program": "dft", "energy_above_hull_meV_per_atom": 43, "band_gap_eV": 0.76, "magnetic_order": "none"}, "notes_on_the_results": {"notes": ["The gap with spin–orbit coupling is HSE06's, less the 0.01 eV that the coupling takes from the gap in r²SCAN on this structure."]}, "run_times": {"this_property": ["HSE06 single point with band energies (14 atoms, 90 k-points, bands at 7 k-points): 23 s on 16 vCPUs (AMD EPYC).", "r²SCAN+SOC single point with band energies (14 atoms, 90 k-points, with a search for the band edges over many further k-points): 12 s on 16 vCPUs (AMD EPYC).", "Together these used 9.3 vCPU-minutes.", "Of these, the runs added for a study of the band edges with spin–orbit coupling (methods run: r²SCAN+SOC) used 3.2 vCPU-minutes.", "A calculation may also rest on runs that weren't added for it."]}}